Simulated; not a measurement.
{"formula": "Nb3P6TeO24", "space_group": "R3", "property": "orbital make-up of the electronic states", "method": {"name": "r²SCAN, with Löwdin's projections of the states", "program": "our DFT code", "known_error": "In our tests on 61 crystals, our DFT code and VASP agreed within 0.05 eV on a centre and 1 point on a share nine times in ten, but another choice of orbitals often changes a share by 10 to 60% of itself, and typically moves a centre by 0.1 eV, or by 0.3 for an early metal's d and 0.7 for a metal's p."}, "notes": ["Our DFT code projects the states on free atoms' orbitals, made orthogonal by Löwdin's method, and our own script averages over energy, so counts and shares are approximate.", "A shell's centre is the mean energy of the middle 80% of its filled states, over all its element's atoms, and its marks are the means around their 10% and 90% points. Its count includes its share of the bonds, so a formally empty shell has one too.", "Energies are from the valence-band top, and states are counted down to −12 eV, or −17 for Te 5s. A shell may have gaps between its marks, so its centre is a mean and needn't be a level. Weight in a distant band can pull a mark far out, and the centre too.", "The shares of the highest filled and the lowest empty state are means over any states that are degenerate with them. Those within 0.3 eV can differ, since a flatter band nearby can outweigh that state.", "The rest of the states lies in shells that aren't named, such as most elements' outer s, or in no orbital, as between the atoms. Most metals' empty p shells aren't projected on, so their neighbours' counts and shares take in part of that weight.", "These states are calculated without spin–orbit coupling, which would split Te 5p.", "The remaining notes are on the crystal's structure and ground state.", "r²SCAN can choose the wrong magnetic order, or give one to a crystal that really has none."], "caution": "Some of these results are doubtful; see the notes after them.", "values": {"filled_shells": {"Nb 4d": {"electrons_per_atom": 2.4, "centre_eV": -7.13, "lower_mark_eV": -10.5, "upper_mark_eV": -2.2}, "P 3p": {"electrons_per_atom": 1.0, "centre_eV": -8.5, "lower_mark_eV": -10.1, "upper_mark_eV": -5.5}, "Te 5s": {"electrons_per_atom": 1.7, "centre_eV": -10.76, "lower_mark_eV": -14.9, "upper_mark_eV": -2.7}, "Te 5p": {"electrons_per_atom": 1.5, "centre_eV": -9.07, "lower_mark_eV": -11.3, "upper_mark_eV": -5.1}, "O 2p": {"electrons_per_atom": 4.9, "centre_eV": -6.17, "lower_mark_eV": -9.7, "upper_mark_eV": -3.9}}, "shares_within_0.3_eV_of_the_valence_band_top_percent": {"Nb 4d": 71, "O 2p": 19, "P 3p": 4, "the rest": 6}, "shares_within_0.3_eV_of_the_conduction_band_bottom_percent": {"Nb 4d": 70, "O 2p": 19, "P 3p": 4, "the rest": 6}, "shares_of_the_highest_filled_state_percent": {"Nb 4d": 71, "O 2p": 20, "P 3p": 3, "the rest": 5}, "shares_of_the_lowest_empty_state_percent": {"Nb 4d": 70, "O 2p": 17, "P 3p": 5, "the rest": 7}, "other_spins_edge_below_the_valence_band_top_eV": 2.66, "other_spins_edge_above_the_conduction_band_bottom_eV": 0.12, "top_and_bottom_have_opposite_spins": false}, "structure": {"cell": {"a": 8.745, "c": 22.347}, "sites": [["Nb", "3a", 0, 0, 0], ["Nb", "3a", 0, 0, 0.2158], ["Nb", "3a", 0, 0, 0.4968], ["P", "9b", -0.0025, 0.2804, 0.6065], ["P", "9b", 0.0161, 0.7344, 0.1055], ["Te", "3a", 0, 0, 0.7128], ["O", "9b", 0.0123, 0.1893, 0.5498], ["O", "9b", 0.0194, 0.8306, 0.1636], ["O", "9b", 0.0751, 0.8601, 0.0521], ["O", "9b", 0.0777, 0.8333, 0.7642], ["O", "9b", 0.1449, 0.476, 0.9305], ["O", "9b", 0.1556, 0.6765, 0.1142], ["O", "9b", 0.187, 0.45, 0.325], ["O", "9b", 0.1751, 0.4437, 0.619]], "relaxed_in": "r²SCAN", "starting_structure": "a guess, made by putting other elements into another crystal's structure, and relaxing or resizing it with learned potentials"}, "ground_state": {"method": "r²SCAN", "program": "our DFT code", "energy_above_hull_meV_per_atom": 14, "magnetic_order": "ferromagnetic"}, "notes_on_the_results": {"notes": ["What a shell has below the lowest energy that is counted, as in the 2s bands of N, O and F, is left out, so its count can be short. That limit may run through a band here, so the marks and centres of P 3p and Te 5p may depend on it.", "The remaining notes are on the crystal's structure and ground state.", "Without a U, the gap in r²SCAN of a compound with moments on an open d shell can be several times too narrow."]}, "run_times": {"this_property": ["Our DFT code, r²SCAN single point with density of states (34 atoms, 4×4×4 k-mesh, 8×8×8 k-mesh for the density of states, spin-polarised): 3.3 min on 16 vCPUs (AMD EPYC)."]}}